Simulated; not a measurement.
{"formula": "Rb3VO3S", "space_group": "P2_1/m", "property": "orbital make-up of the electronic states", "method": {"name": "r²SCAN, with Löwdin's projections of the states", "program": "our DFT code", "known_error": "In our tests on 61 crystals, our DFT code and VASP agreed within 0.05 eV on a centre and 1 point on a share nine times in ten, but another choice of orbitals often changes a share by 10 to 60% of itself, and typically moves a centre by 0.1 eV, or by 0.3 for an early metal's d and 0.7 for a metal's p."}, "notes": ["Our DFT code projects the states on free atoms' orbitals, made orthogonal by Löwdin's method, and our own script averages over energy, so counts and shares are approximate.", "A shell's centre is the mean energy of the middle 80% of its filled states, over all its element's atoms, and its marks are the means around their 10% and 90% points. Its count includes its share of the bonds, so a formally empty shell has one too.", "What a shell has below the lowest energy that is counted, as in the 2s bands of N, O and F, is left out, so its count can be short.", "Energies are from the valence-band top, and states are counted down to −12 eV, or −17 for Rb 4p. A shell may have gaps between its marks, so its centre is a mean and needn't be a level. Weight in a distant band can pull a mark far out, and the centre too.", "The shares of the highest filled and the lowest empty state are means over any states that are degenerate with them. Those within 0.3 eV can differ, since a flatter band nearby can outweigh that state.", "The rest of the states lies in shells that aren't named, such as most elements' outer s, or in no orbital, as between the atoms. Most metals' empty p shells aren't projected on, so their neighbours' counts and shares take in part of that weight.", "These states are calculated without spin–orbit coupling, which would split Rb 4p.", "The remaining notes are on the crystal's structure and ground state.", "In a chromate or an alkali metal's vanadate, the gap in r²SCAN can be too wide, as four were by 15 to 23% in our tests."], "values": {"filled_shells": {"Rb 4p": {"electrons_per_atom": 6.0, "centre_eV": -9.69, "lower_mark_eV": -10.0, "upper_mark_eV": -9.5}, "V 3d": {"electrons_per_atom": 3.1, "centre_eV": -2.92, "lower_mark_eV": -3.3, "upper_mark_eV": -2.1}, "O 2p": {"electrons_per_atom": 4.9, "centre_eV": -2.14, "lower_mark_eV": -3.2, "upper_mark_eV": -0.8}, "S 3p": {"electrons_per_atom": 5.1, "centre_eV": -0.7, "lower_mark_eV": -1.8, "upper_mark_eV": -0.1}}, "shares_within_0.3_eV_of_the_valence_band_top_percent": {"S 3p": 75, "O 2p": 20, "V 3d": 1, "the rest": 4}, "shares_within_0.3_eV_of_the_conduction_band_bottom_percent": {"V 3d": 65, "O 2p": 22, "S 3p": 4, "the rest": 9}, "shares_of_the_highest_filled_state_percent": {"S 3p": 77, "O 2p": 19, "V 3d": 1, "the rest": 2}, "shares_of_the_lowest_empty_state_percent": {"V 3d": 64, "O 2p": 19, "S 3p": 3, "the rest": 14}}, "structure": {"cell": {"a": 6.725, "b": 6.073, "c": 9.164, "beta": 101.48}, "sites": [["Rb", "2e", 0.1806, 0.25, 0.0312], ["Rb", "2e", 0.2449, 0.25, 0.509], ["Rb", "2e", 0.7072, 0.25, 0.2272], ["V", "2e", 0.8067, 0.25, 0.7076], ["O", "2e", 0.692, 0.25, 0.5262], ["O", "4f", 0.0466, 0.5234, 0.2521], ["S", "2e", 0.5729, 0.25, 0.8515]], "relaxed_in": "r²SCAN", "starting_structure": "a guess, made by putting other elements into another crystal's structure, and relaxing or resizing it with learned potentials"}, "ground_state": {"method": "r²SCAN", "program": "our DFT code", "energy_above_hull_meV_per_atom": 0, "magnetic_order": "none"}, "notes_on_the_results": {"notes": ["The highest energy at which Rb 4p holds most of the states is −9.34 eV, and the next band begins 6.00 eV above that."]}, "run_times": {"this_property": ["Our DFT code, r²SCAN single point with density of states (16 atoms, 48 k-points, 567-point k-mesh for the density of states): 34 s on 16 vCPUs (AMD EPYC)."]}}